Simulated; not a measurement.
{"series": "Pairs of a vacancy of O with a defect on a site of In in bixbyite In2O3, at the charge +2", "what_changes": "the partner", "about": "These values are gathered from the members' own records, and the series may have further members that aren't given here. A pair of members is compared in the methods that have both. The methods disagree on it if two put it in opposite orders, each by more than any stated margin, and it's otherwise too close to tell if one is within that margin. Signs are counted likewise. A percentage is null where the mean size is within the margin. Agreement between methods doesn't show that they're right.", "quantities": [{"quantity": "the relaxation volume with the Fermi level tied to the conduction band's edge, in Å³", "methods_and_checks": ["Plane-wave PAW DFT, from supercells' stresses, with each method on its own lattice. Against measurements, and as a share of their mean size, HSE06 missed the volumes of 12 dopants in Si, Ge, GaAs and diamond by 20% on average, the pressure shifts of 16 levels in Si, Ge, GaAs and InP by 19%, and the traceless dipoles of 6 defects in Si and diamond by 26%, with every clear sign right. Most of those levels' shifts are largely the band's own. No other host was checked, and so no oxide or nitride."], "members": [{"member": "Ga on a site of In", "HSE06": 7.1, "DD-r²SCAN": 6.4, "r²SCAN": 6.1}, {"member": "Mg on a site of In", "HSE06": 10.9, "DD-r²SCAN": 11.1, "HSEsol": 9.8}], "agreement": {"margin": 0.7, "all methods": {"on_each_member's_sign": {"agree": 2, "disagree": 0}, "on_each_pair's_order": {"agree": 1, "disagree": 0}}, "DD-r²SCAN against HSE06": {"on_each_member's_sign": {"agree": 2, "disagree": 0}, "on_each_pair's_order": {"agree": 1, "disagree": 0}, "mean_difference": -0.25, "mean_absolute_difference_as_percent_of_the_mean_size": 5.0, "mean_absolute_difference_in_changes_between_members_as_percent_of_their_mean_size": 23.7}}}]}